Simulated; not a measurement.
{"formula": "Sc13Ni6In", "space_group": "R-3m", "property": "magnetic ground state among collinear orders", "method": {"name": "r²SCAN", "program": "dft", "known_error": "On metals of V to Ni other than oxides and halides in our tests, it told rightly whether a magnet has a net moment or is an antiferromagnet in 82 of 96, made strong magnets' net moments 14% too large on average, and gave moments to 13 of 22 that have no magnetic order. Its competing phases and elements may have used any of our builds. Put on one zero, their energies agreed within 0.13 meV per atom in nine of ten, but about one magnetic run in fifty ended in another state."}, "values": {"magnetic_order": "none", "kind_of_order_is_decided_in_this_method": true, "net_moment_μB_per_formula_unit": 0.0}, "structure": {"cell": {"a": 8.703, "c": 17.566}, "sites": [["Sc", "3a", 0, 0, 0], ["Sc", "18h", 0.126, 0.874, 0.2066], ["Sc", "18h", 0.1276, 0.8724, 0.6416], ["Ni", "18h", 0.1251, 0.8749, 0.8978], ["In", "3b", 0, 0, 0.5]], "relaxed_in": "r²SCAN", "starting_structure": "a guess, made by putting other elements into another crystal's structure, and relaxing or resizing it with learned potentials"}, "ground_state": {"method": "r²SCAN", "program": "dft", "energy_above_hull_meV_per_atom": 0}, "notes_on_the_results": {"notes": ["No lower state came from starting with parallel or opposed spins."]}}